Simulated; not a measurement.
{"material": "P6₄22 TaSi₂(0001) on R-3 ZnPtF₆(01-12)", "family": "metals on semiconductors and insulators", "design": {"substrate": "ZnPtF6", "film": "TaSi2", "fit": 1}, "method": "One abrupt interface between two stoichiometric slabs in vacuum, at 0 K, with the film strained to the substrate. Indices are on the axes of each space group's standard setting. Each crystal was relaxed beforehand in r²SCAN+rVV10 in VASP. The learned potential PET-MAD ranked its faces and endings, and with D3 chose the arrangement, and but for magnetic metals and some other magnets set the film's thinning and inner displacements and each slab's far face, which DFT holds as they are. r²SCAN+rVV10 in our DFT code (PAW, 480 eV, dipole correction) relaxed up to 6 Å on each side of the interface, and the same atoms of each slab alone, for up to three pairs of endings. The values are those of the pair with the highest work of separation less the cost of its two cuts, which is the potential's less what the bare slabs gain in DFT. Band edges are those of the unstrained bulk crystals in HSE06, plus any spin–orbit shift from r²SCAN in VASP, lined up by the atoms' potentials in each slab's middle, and followed to the interface along any field there.", "check_against_measurements": {"summary": "The barriers were compared with published measurements on 249 pairs, whatever face was measured and with a pair's two barriers related by its measured gap, and were 0.45 eV off for electrons and 0.53 for holes (root mean square), with the largest misses on wide gaps. Their differences between two substrates under one metal beat predicting none, though for electrons only narrowly without the gaps of over 5 eV, but those between two metals on one substrate didn't: they were 0.44 eV off against 0.38, though 70% of those measured at 0.2 eV or more had the right sign. The works were compared with those of 62 pairs, mostly from liquid drops on ceramics or glass and then raised by 28% (the median by which the solid metals' calculated surface energies exceed their liquids' measured surface tensions), and were 0.76 J/m² too high on average, most of all on nitrides, SiC and diamond, and their differences were worse than predicting none (1.04 against 0.54 J/m²). The dipole is unchecked. Where two metals' barriers were calculated to differ by 0.65 eV or more, the measured difference was typically a third of that, so a ranking of metals is the calculation's, and may not hold in real contacts. The 25 electron barriers that were calculated at 0.6 eV or less, with 1.5 eV or more for holes, were 0.5 eV too low on average. About a fifth of the library was added after this comparison: most of its magnets, ordered alloys and semimetals, every crystal of over 24 atoms, and those with Pr, Nd or a noble gas. Eleven electron barriers with those metals, seven of them Cr's, were then 0.77 eV off, or 0.43 without Cr on BN, which was 2.2 eV too low. Three more were stopped unfinished.", "properties": {"electron barrier": {"bar": "missed, with an error in a change of substrate of 0.63 eV, against a bar of 0.40 and 1.31 for predicting no change", "least_change_taken_as_resolved": "0.65 eV"}, "hole barrier": {"bar": "missed, with an error in a change of substrate of 0.80 eV, against a bar of 0.40 and 1.71 for predicting no change", "least_change_taken_as_resolved": "0.8 eV"}}, "failed": {"a barrier's change between two metals on one substrate": "an error of 0.44 eV, against a bar of 0.40 and 0.38 for predicting no change", "work of separation": "an error in a change of 1.04 J/m², against a bar of 0.45 and 0.54 for predicting no change"}}, "known_limit": "Against measurements of liquid metals on crystals with a gap, this method's works of separation did worse than predicting no change. They are those of ideal, clean faces, and can be many times the measured ones, above all on diamond, SiC and nitrides. Our DFT code often warns that a k-mesh, which is shifted off Γ, lacks the crystal's symmetry. For 107 bulk crystals with that warning, the HSE06 gaps were within 0.1 eV of VASP's. Its effect on the slabs is untested.", "warnings": ["Nothing tests how far the two crystals would react in time, or whether this interface could be grown. Other faces, endings or oxygen contents can give very different values."], "caution": "Some of these results are doubtful; see the notes after them.", "substrate": {"formula": "ZnPtF6", "space_group": "R-3", "lattice_lengths_A": [4.885, 4.885, 13.763], "face": "(01-12)", "cells_in_the_ending": 1, "outer_planes_before_relaxing": "F, F₂ at 1.2 Å, ZnPt at 1.8 Å, F₂ at 2.4 Å (the cut goes through a plane of F₂, and leaves it partly filled, with F)", "on_the_relaxed_bare_face": "each element's outermost atom lies at a depth of 0.0 Å for F, 1.7 Å for Pt and 1.9 Å for Zn", "hse06_gap_eV": 4.27, "r2scan_rvv10_gap_without_spin_orbit_coupling_eV": 2.73, "spin_orbit_coupling_included": true, "bare_ionisation_energy_eV": 10.17, "bare_electron_affinity_eV": 5.9}, "film": {"formula": "TaSi2", "space_group": "P6_422", "lattice_lengths_A": [4.767, 4.767, 6.553], "face": "(0001)", "cells_in_the_ending": 1, "outer_planes_before_relaxing": "TaSi₂, TaSi₂ at 2.2 Å", "on_the_relaxed_bare_face": "each element's outermost atom lies at a depth of 0.0 Å for Si and 0.2 Å for Ta", "note": "The lattice lengths are the unstrained crystal's, and the bare levels the strained film's.", "bare_work_function_eV": 4.26}, "fit": "4 cells of TaSi₂(0001) on 3 of ZnPtF₆(01-12), with [11-20] along [2-1-10], in 78.9 Å² and 192 atoms; the film is strained by +2.5% and −2.2% in the plane and +0.1% along its normal", "values": {"electron_barrier_eV": 0.98, "hole_barrier_eV": 3.28, "work_of_separation_J_per_m2": 2.22, "shortest_distance_across_A": 1.63, "interface_dipole_eV": -2.63}, "standard_errors": {}, "definitions": {"electron_barrier_eV": "The substrate's conduction edge less the Fermi level.", "hole_barrier_eV": "The Fermi level less the substrate's valence edge.", "work_of_separation_J_per_m2": "The energy to part the interface into two relaxed slabs, with the film still strained.", "shortest_distance_across_A": "The shortest distance between an atom of the substrate and one of the film.", "interface_dipole_eV": "How far joining raises the film's levels against the substrate's, from where a common vacuum level puts them."}, "search": ["the learned potential PET-MAD, with D3's dispersion, relaxed 32 placings, and has a work of separation of 2.50 J/m² for this one", "ZnPtF₆ ends, before relaxing and in one cell of its face, in F, F₂ at 1.2 Å, ZnPt at 1.8 Å, F₂ at 2.4 Å (the cut goes through a plane of F₂, and leaves it partly filled, with F)", "TaSi₂ ends, before relaxing and in one cell of its face, in TaSi₂, TaSi₂ at 2.2 Å", "TaSi₂ is chiral, and the search may have laid it in either hand"], "other_endings": [], "bonding": "shortest distance across 1.63 Å (Si–F, the film's atom first); contacts within 1.17 times their covalent radii and 0.7 Å of both atoms' shortest: Si–F 2.5 per nm² at 1.63–1.74 Å, Ta–F 5.1 per nm² at 1.91–2.02 Å", "structure": {"cell_A": [[4.885, 0.0, 0.0], [0.0, 16.156, 0.0], [0.0, 0.0, 44.8]], "symbols": "F F F Zn Pt F F F F F F Zn Pt F F F F F F Zn Pt F F F F F F Zn Pt F F F F F F Zn Pt F F F F F F Zn Pt F F F F F F Zn Pt F F F F F F Zn Pt F F F F F F Zn Pt F F F F F F Zn Pt F F F F F F Zn Pt F F F F F F Zn Pt F F F F F F Zn Pt F F F F F F Zn Pt F F F F F F Zn Pt F F F Ta Si Si Ta Si Si Ta Si Si Ta Si Si Ta Si Si Ta Si Si Ta Si Si Ta Si Si Ta Si Si Ta Si Si Ta Si Si Ta Si Si Ta Si Si Ta Si Si Ta Si Si Ta Si Si Ta Si Si Ta Si Si Ta Si Si Ta Si Si Ta Si Si Ta Si Si Ta Si Si Ta Si Si", "substrate_atoms": 120, "positions_from_the_learned_potential_A": [[3.17, 4.91, 6.89], [0.87, 0.3, 8.07], [1.58, 3.0, 8.05], [0.08, 1.94, 8.81], [2.44, 4.66, 8.62], [3.28, 0.95, 9.17], [4.01, 3.64, 9.15], [1.68, 4.38, 10.44], [0.84, 1.69, 10.59], [3.33, 2.42, 11.72], [4.09, 5.15, 11.73], [2.43, 4.13, 12.29], [0.01, 1.43, 12.33], [0.8, 3.12, 12.89], [1.59, 0.46, 12.91], [4.09, 1.19, 14.09], [3.23, 3.89, 14.15], [0.85, 4.62, 15.33], [1.64, 1.96, 15.35], [0.0, 0.95, 15.92], [2.44, 3.65, 15.92], [3.24, 5.33, 16.5], [4.03, 2.68, 16.51], [1.65, 3.4, 17.69], [0.79, 0.72, 17.76], [3.3, 1.45, 18.93], [4.09, 4.18, 18.95], [2.44, 3.17, 19.49], [0.01, 0.47, 19.52], [0.83, 2.14, 20.14], [1.57, 4.87, 20.15], [4.09, 0.24, 21.32], [3.28, 2.88, 21.42], [1.07, 3.82, 22.75], [1.66, 1.03, 22.81], [4.81, 15.95, 23.06], [2.6, 2.69, 23.21], [3.51, 4.37, 23.78], [4.08, 1.51, 23.82], [1.86, 2.57, 25.08], [3.17, 10.29, 6.89], [0.87, 5.69, 8.07], [1.58, 8.38, 8.05], [0.08, 7.33, 8.81], [2.44, 10.05, 8.62], [3.28, 6.34, 9.17], [4.01, 9.02, 9.15], [1.68, 9.76, 10.44], [0.84, 7.07, 10.59], [3.33, 7.8, 11.72], [4.09, 10.53, 11.73], [2.43, 9.52, 12.29], [0.01, 6.82, 12.33], [0.8, 8.5, 12.89], [1.59, 5.85, 12.91], [4.09, 6.57, 14.09], [3.23, 9.28, 14.15], [0.85, 10.0, 15.33], [1.64, 7.35, 15.35], [0.0, 6.34, 15.92], [2.44, 9.03, 15.92], [3.24, 10.72, 16.5], [4.03, 8.06, 16.51], [1.65, 8.79, 17.69], [0.79, 6.11, 17.76], [3.3, 6.83, 18.93], [4.09, 9.56, 18.95], [2.46, 8.54, 19.52], [4.88, 5.86, 19.52], [0.79, 7.53, 20.12], [1.58, 10.26, 20.05], [4.07, 5.62, 21.31], [3.05, 8.39, 21.46], [4.88, 9.2, 23.9], [1.49, 6.74, 22.9], [0.04, 5.55, 23.06], [1.57, 8.73, 22.7], [2.39, 10.89, 25.09], [4.62, 6.52, 24.99], [1.98, 8.12, 25.35], [3.17, 15.68, 6.89], [0.87, 11.07, 8.07], [1.58, 13.77, 8.05], [0.08, 12.72, 8.81], [2.44, 15.43, 8.62], [3.28, 11.72, 9.17], [4.01, 14.41, 9.15], [1.68, 15.15, 10.44], [0.84, 12.46, 10.59], [3.33, 13.19, 11.72], [4.09, 15.92, 11.73], [2.43, 14.9, 12.29], [0.01, 12.21, 12.33], [0.8, 13.89, 12.89], [1.59, 11.23, 12.91], [4.09, 11.96, 14.09], [3.23, 14.66, 14.15], [0.85, 15.39, 15.33], [1.64, 12.73, 15.35], [0.0, 11.73, 15.92], [2.44, 14.42, 15.92], [3.24, 16.1, 16.5], [4.03, 13.45, 16.51], [1.65, 14.17, 17.69], [0.79, 11.49, 17.76], [3.3, 12.22, 18.93], [4.09, 14.95, 18.95], [2.44, 13.94, 19.51], [4.88, 11.25, 19.5], [0.84, 12.89, 20.13], [1.59, 15.66, 20.12], [4.0, 11.0, 21.24], [3.39, 13.71, 21.31], [1.21, 14.59, 22.62], [1.71, 10.71, 22.61], [4.65, 10.9, 23.02], [2.87, 13.7, 23.17], [4.76, 15.18, 25.04], [4.47, 12.65, 23.74], [2.31, 13.59, 25.15], [2.24, 6.78, 37.79], [4.63, 8.07, 37.91], [4.72, 5.47, 37.9], [3.45, 4.76, 35.7], [3.45, 7.51, 35.7], [1.01, 6.05, 35.7], [4.67, 6.78, 33.56], [2.29, 8.14, 33.53], [2.16, 5.42, 33.54], [2.24, 6.78, 31.34], [4.62, 8.16, 31.34], [4.74, 5.42, 31.38], [3.44, 4.76, 29.25], [3.5, 7.49, 29.19], [1.0, 6.06, 29.17], [4.65, 6.69, 26.94], [2.4, 8.06, 26.91], [2.19, 5.45, 27.07], [4.68, 10.81, 37.79], [2.18, 12.11, 37.91], [2.28, 9.51, 37.9], [1.01, 8.8, 35.7], [1.01, 11.55, 35.7], [3.45, 10.09, 35.7], [2.23, 10.82, 33.56], [4.73, 12.18, 33.53], [4.6, 9.46, 33.54], [4.67, 10.82, 31.32], [2.17, 12.19, 31.34], [2.29, 9.45, 31.34], [1.05, 8.78, 29.12], [1.01, 11.56, 29.16], [3.47, 10.08, 29.15], [2.26, 10.85, 26.97], [4.8, 12.16, 27.01], [4.61, 9.52, 27.0], [2.24, 14.85, 37.79], [4.63, 16.15, 37.91], [4.72, 13.55, 37.9], [3.45, 12.84, 35.7], [3.45, 15.59, 35.7], [1.01, 14.13, 35.7], [4.67, 14.86, 33.56], [2.29, 0.06, 33.53], [2.16, 13.5, 33.54], [2.21, 14.86, 31.35], [4.59, 0.07, 31.38], [4.72, 13.48, 31.34], [3.43, 12.85, 29.13], [3.44, 15.58, 29.21], [1.0, 14.14, 29.19], [4.69, 14.95, 27.01], [2.29, 0.01, 27.1], [2.12, 13.63, 26.86], [4.68, 2.74, 37.79], [2.18, 4.03, 37.91], [2.28, 1.43, 37.9], [1.01, 0.72, 35.7], [1.01, 3.47, 35.7], [3.45, 2.01, 35.7], [2.23, 2.74, 33.56], [4.73, 4.1, 33.53], [4.6, 1.38, 33.54], [4.66, 2.74, 31.36], [2.15, 4.11, 31.38], [2.27, 1.37, 31.39], [0.98, 0.73, 29.24], [0.99, 3.48, 29.22], [3.41, 2.02, 29.23], [2.18, 2.73, 27.07], [4.65, 4.0, 27.08], [4.55, 1.48, 27.1]], "relaxed_positions_A": [[3.17, 4.91, 6.89], [0.87, 0.3, 8.07], [1.58, 3.0, 8.05], [0.08, 1.94, 8.81], [2.44, 4.66, 8.62], [3.28, 0.95, 9.17], [4.01, 3.64, 9.15], [1.68, 4.38, 10.44], [0.84, 1.69, 10.59], [3.33, 2.42, 11.72], [4.09, 5.15, 11.73], [2.43, 4.13, 12.29], [0.01, 1.43, 12.33], [0.8, 3.12, 12.89], [1.59, 0.46, 12.91], [4.09, 1.19, 14.09], [3.23, 3.89, 14.15], [0.85, 4.62, 15.33], [1.64, 1.96, 15.35], [0.0, 0.95, 15.92], [2.44, 3.65, 15.92], [3.24, 5.33, 16.5], [4.03, 2.68, 16.51], [1.65, 3.4, 17.69], [0.79, 0.72, 17.76], [3.3, 1.45, 18.93], [4.09, 4.18, 18.95], [2.45, 3.17, 19.54], [-0.0, 0.48, 19.52], [0.81, 2.14, 20.11], [1.57, 4.9, 20.12], [4.1, 0.22, 21.3], [3.3, 2.93, 21.3], [1.0, 3.84, 22.7], [1.64, 1.04, 22.77], [4.87, 16.07, 23.1], [2.54, 2.73, 23.19], [3.44, 4.42, 23.76], [4.02, 1.56, 23.83], [1.63, 2.6, 25.08], [3.17, 10.29, 6.89], [0.87, 5.69, 8.07], [1.58, 8.38, 8.05], [0.08, 7.33, 8.81], [2.44, 10.05, 8.62], [3.28, 6.34, 9.17], [4.01, 9.02, 9.15], [1.68, 9.76, 10.44], [0.84, 7.07, 10.59], [3.33, 7.8, 11.72], [4.09, 10.53, 11.73], [2.43, 9.52, 12.29], [0.01, 6.82, 12.33], [0.8, 8.5, 12.89], [1.59, 5.85, 12.91], [4.09, 6.57, 14.09], [3.23, 9.28, 14.15], [0.85, 10.0, 15.33], [1.64, 7.35, 15.35], [0.0, 6.34, 15.92], [2.44, 9.03, 15.92], [3.24, 10.72, 16.5], [4.03, 8.06, 16.51], [1.65, 8.79, 17.69], [0.79, 6.11, 17.76], [3.3, 6.83, 18.93], [4.09, 9.56, 18.95], [2.46, 8.54, 19.54], [4.88, 5.86, 19.52], [0.78, 7.55, 20.08], [1.58, 10.28, 20.02], [4.09, 5.67, 21.3], [3.08, 8.41, 21.43], [4.85, 9.15, 23.84], [1.51, 6.72, 22.78], [0.04, 5.54, 23.09], [1.57, 8.72, 22.66], [2.44, 10.91, 25.04], [4.79, 6.5, 24.93], [2.05, 8.21, 25.38], [3.17, 15.68, 6.89], [0.87, 11.07, 8.07], [1.58, 13.77, 8.05], [0.08, 12.72, 8.81], [2.44, 15.43, 8.62], [3.28, 11.72, 9.17], [4.01, 14.41, 9.15], [1.68, 15.15, 10.44], [0.84, 12.46, 10.59], [3.33, 13.19, 11.72], [4.09, 15.92, 11.73], [2.43, 14.9, 12.29], [0.01, 12.21, 12.33], [0.8, 13.89, 12.89], [1.59, 11.23, 12.91], [4.09, 11.96, 14.09], [3.23, 14.66, 14.15], [0.85, 15.39, 15.33], [1.64, 12.73, 15.35], [0.0, 11.73, 15.92], [2.44, 14.42, 15.92], [3.24, 16.1, 16.5], [4.03, 13.45, 16.51], [1.65, 14.17, 17.69], [0.79, 11.49, 17.76], [3.3, 12.22, 18.93], [4.09, 14.95, 18.95], [2.44, 13.94, 19.53], [4.88, 11.25, 19.5], [0.82, 12.9, 20.11], [1.58, 15.66, 20.1], [4.0, 11.01, 21.23], [3.32, 13.7, 21.31], [1.12, 14.58, 22.6], [1.63, 10.71, 22.6], [4.56, 10.86, 23.06], [2.77, 13.67, 23.17], [4.72, 15.2, 24.96], [4.38, 12.63, 23.73], [2.22, 13.56, 25.14], [2.24, 6.77, 37.82], [4.63, 8.06, 37.93], [4.73, 5.46, 37.93], [3.46, 4.75, 35.73], [3.46, 7.5, 35.73], [1.02, 6.04, 35.73], [4.68, 6.77, 33.58], [2.3, 8.13, 33.56], [2.17, 5.41, 33.57], [2.27, 6.77, 31.35], [4.65, 8.15, 31.34], [4.77, 5.42, 31.38], [3.44, 4.75, 29.3], [3.55, 7.47, 29.17], [1.02, 6.01, 29.16], [4.74, 6.65, 26.92], [2.47, 7.93, 26.93], [2.36, 5.38, 27.0], [4.69, 10.81, 37.82], [2.19, 12.1, 37.93], [2.29, 9.5, 37.93], [1.01, 8.79, 35.73], [1.02, 11.54, 35.73], [3.46, 10.08, 35.73], [2.23, 10.81, 33.58], [4.74, 12.17, 33.56], [4.61, 9.45, 33.57], [4.69, 10.81, 31.33], [2.19, 12.18, 31.35], [2.31, 9.44, 31.34], [1.1, 8.76, 29.08], [1.03, 11.54, 29.16], [3.48, 10.07, 29.16], [2.29, 10.85, 26.95], [4.84, 12.16, 26.99], [4.62, 9.55, 27.01], [2.24, 14.85, 37.82], [4.63, 16.14, 37.93], [4.73, 13.54, 37.93], [3.46, 12.83, 35.73], [3.46, 15.58, 35.73], [1.02, 14.12, 35.73], [4.68, 14.85, 33.58], [2.3, 0.06, 33.56], [2.17, 13.49, 33.57], [2.21, 14.85, 31.36], [4.59, 0.06, 31.38], [4.73, 13.48, 31.34], [3.43, 12.84, 29.1], [3.46, 15.6, 29.19], [0.99, 14.14, 29.16], [4.7, 14.99, 26.97], [2.29, 0.04, 27.07], [2.17, 13.7, 26.88], [4.69, 2.73, 37.82], [2.19, 4.02, 37.93], [2.29, 1.42, 37.93], [1.01, 0.72, 35.73], [1.02, 3.47, 35.73], [3.46, 2.0, 35.73], [2.23, 2.74, 33.58], [4.74, 4.1, 33.56], [4.61, 1.37, 33.57], [4.65, 2.73, 31.38], [2.14, 4.09, 31.4], [2.28, 1.36, 31.39], [0.98, 0.72, 29.23], [0.99, 3.48, 29.2], [3.39, 2.02, 29.22], [2.12, 2.72, 27.03], [4.5, 4.02, 27.02], [4.5, 1.49, 27.07]], "largest_force_eV_per_A": 0.049}, "notes_on_the_results": {"warnings": ["ZnPtF₆'s bare levels, and so the dipole, are those of its partly filled plane, and may be far from a real surface's. So may the line-up, where the crystals hardly bond.", "The joined cell has rearranged, moving an atom of F in ZnPtF₆ by 1.9 Å, and another search could end elsewhere.", "The crystals have begun to react or mix, and the values include that. These atoms have lost at least half of their shortest bonds to their own crystal, and are bonded to the other: 1 F of ZnPtF₆ (from Zn to Ta), 2 F of ZnPtF₆ (from Pt to Ta) and 1 F of ZnPtF₆ (from Pt to Si)."]}, "run_times": ["structure search with the learned potential PET-MAD and D3 (192 atoms): 801 s on 16 vCPUs (AMD EPYC).", "r²SCAN+rVV10 potentials and edges of a bulk crystal in our DFT code (8 atoms): 7 s on 16 vCPUs (AMD EPYC).", "HSE06 band edges of a bulk crystal in our DFT code (8 atoms): 16 s on 16 vCPUs (Intel Xeon).", "r²SCAN+rVV10 relaxation of a slab in our DFT code, 3 runs (72 to 192 atoms): 131 to 833 s each on 16 vCPUs (AMD EPYC).", "r²SCAN+rVV10 single point of a slab in our DFT code, 3 runs (72 to 192 atoms): 45 to 437 s each on 16 vCPUs (AMD EPYC)."]}